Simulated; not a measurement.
{"formula": "Fr2AgCl7", "space_group": "I4/mmm", "property": "effective masses", "method": {"name": "r²SCAN+rVV10 without spin–orbit coupling or phonons, as the bare bands' conductivity masses, averaged over each edge's carriers at 300 K", "program": "The DFT code and BoltzTraP2 26.3.1", "known_error": "We have no test on the edges of a gap that may lie between d levels, whose masses depend strongly on the functional."}, "notes": ["A carrier's mass is the harmonic mean over directions.", "The distance to the next band is the least at one k-point, among the states within 0.1 eV of the edge.", "Spin–orbit coupling splits a degenerate valence top, and can make the holes' density-of-states mass lighter.", "Values are capped at 50 mₑ. A heavier mass is only rough, and the interpolation's noise can make it far too light.", "Coordinates of k are in the reciprocal axes of the conventional cell.", "The remaining notes are on the crystal's structure and ground state.", "Nearly all the compounds of Fr from which the hull is built are copies of like elements' compounds, so a missing competing phase is likelier than usual.", "DFT overbinds the Cl₃⁻ ion. In our test of the free ion, Cl⁻ and Cl₂ bind by 1.07 eV in CCSD(T), but by 1.50 in r²SCAN and 1.29 in HSE06. So a crystal that holds it can seem more stable than it is, by about that difference for each ion. In our tests on three salts of Br₃⁻ and I₃⁻, which are measured from the solid halogens, r²SCAN and HSE06 differed by under 0.1 eV, against 0.6 to 0.7 for those of F₃⁻.", "r²SCAN+rVV10 puts Cu's and Ag's filled d levels too high, so such a compound's gap is typically 1 to 2 eV too narrow, and can close."], "caution": "Some of these results are doubtful; see the notes after them.", "structure": {"cell": {"a": 7.634, "c": 10.447}, "sites": [["Fr", "4d", 0, 0.5, 0.25], ["Ag", "2a", 0, 0, 0], ["Cl", "2b", 0, 0, 0.5], ["Cl", "4e", 0, 0, 0.2809], ["Cl", "8h", 0.2155, 0.2155, 0]], "relaxed_in": "r²SCAN+rVV10", "starting_structure": "a guess, made by putting other elements into another crystal's structure, with its cell estimated from like compounds, by learned potentials and a fit to DFT's volumes"}, "values": {"electron_mass_mₑ": 0.58, "electron_masses_by_direction_mₑ": {"in the ab plane": 0.39, "along c": "over 50"}, "electron_density_of_states_mass_mₑ": 2.0, "effective_density_of_conduction_states_at_300_K_per_cm3": 7.3e+19, "conduction_bottom_at": "zone-boundary point k = (0.5, 0.5, 0)", "distance_to_the_next_conduction_band_eV": 1.61, "hole_mass_mₑ": 2.2, "hole_masses_by_direction_mₑ": {"in the ab plane": 1.9, "along c": 3.2}, "hole_density_of_states_mass_mₑ": 9.7, "effective_density_of_valence_states_at_300_K_per_cm3": 7.6e+20, "valence_top_at": "zone-boundary point k = (0, 0, 1)", "distance_to_the_next_valence_band_eV": 0.0}, "ground_state": {"method": "r²SCAN+rVV10", "program": "dft", "energy_above_hull_meV_per_atom": 6, "magnetic_order": "none"}, "notes_on_the_results": {"notes": ["Electrons, whose edge lies at the zone-boundary point k = (0.5, 0.5, 0): 0.39 mₑ in the ab plane and 3600 along c, with a harmonic mean of 0.58. Their density-of-states mass, with all bands and valleys, is 2.03 mₑ. At the edge's own wavevector, the next band lies 1.71 eV higher. Among the states within 0.1 eV of the edge, that vertical distance falls to about 1.61 eV.", "Two bands meet at the valence top, to within 5 meV.", "HSE06 puts the valence top near k = (0.2, 0, 1), so the holes' masses may differ from these.", "The remaining notes are on the crystal's structure and ground state.", "The crystal's relaxation began in space group C2/m with 10 atoms in the primitive cell, and ended within 0.03 Å of the higher symmetry of space group I4/mmm."]}, "run_times": {"this_property": ["r²SCAN+rVV10 single point with band energies, 6 runs (10 atoms, 3×3×3 k-mesh): from 17 s (bands at 201 k-points) to 50 s (bands at 298 k-points) on 16 vCPUs (Intel Xeon), summing to 3.0 min.", "r²SCAN+rVV10 single point with band energies (10 atoms, 3×3×3 k-mesh, bands at 1 k-point): 21 s on 4 vCPUs (Intel Xeon).", "BoltzTraP2, band interpolation and Boltzmann transport (10 atoms, 5 bands, 781 irreducible k-points): 28 s on 4 vCPUs (AMD EPYC).", "Together these used 50 vCPU-minutes."]}}